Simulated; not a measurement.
{"series": "Core-level shifts of the host's atoms around a guest on a site of N next to Si on a site of B in cubic BN", "what_changes": "the guest and the charge, and with them at times the shape or the kind of site", "about": "These values are gathered from the members' own records, and the series may have further members that aren't given here. A pair of members is compared in the methods that have both. The methods disagree on it if two put it in opposite orders, each by more than any stated margin, and it's otherwise too close to tell if one is within that margin. Signs are counted likewise. A percentage is null where the mean size is within the margin. Agreement between methods doesn't show that they're right.", "quantities": [{"quantity": "the B 1s shift of the defect's own B, or else of the one whose bonds it changes most, or if our count of bonds finds none, of the one within 5.5 Å that has the largest initial-state shift, against its own site in the perfect crystal (or, if it's on none, the mean of the sites), in eV", "methods_and_checks": ["Each is a ΔSCF shift in VASP, with a whole core hole, on r²SCAN's structure in a cell of 216 sites, and is positive for a higher binding energy. A small v is a vacancy. This method missed its lab check: r²SCAN's shifts of hosts' atoms were a mean 56% off those measured for the same bonds at surfaces, at interfaces and in films, mostly too large at charged defects and too small at neutral ones, and its shifts of guests were 89% off. That of Si–H in silicon had the wrong sign, and no metal's line was checked. In our test on one pair of gas molecules, the frozen core of this PAW file for B made the B 1s shift 7% larger than all-electron ΔSCF's in PySCF."], "members": [{"member": "C_N–Si_B(0)", "note": "The B is on or near a site of its own, 1.5 Å from the nearest part of the defect, and has 1 C at 1.55 Å and 3 N at 1.56 to 1.59 Å.", "r²SCAN": -1.08, "HSE06": -1.09, "PBEsol": -1.04}, {"member": "O_N–Si_B(0)", "note": "The B is on or near a site of its own, 2.1 Å from the nearest part of the defect, and has 3 N at 1.53 to 1.75 Å and 1 Si at 2.05 Å.", "r²SCAN": -2.06, "HSE06": -2.03, "PBEsol": -1.87}], "agreement": {"margin": 0.1, "all methods": {"on_each_member's_sign": {"agree": 2, "disagree": 0}, "on_each_pair's_order": {"agree": 1, "disagree": 0}}, "HSE06 against r²SCAN": {"on_each_member's_sign": {"agree": 2, "disagree": 0}, "on_each_pair's_order": {"agree": 1, "disagree": 0}, "mean_difference": 0.01, "mean_absolute_difference_as_percent_of_the_mean_size": 1.3, "mean_absolute_difference_in_changes_between_members_as_percent_of_their_mean_size": 4.1}, "PBEsol against r²SCAN": {"on_each_member's_sign": {"agree": 2, "disagree": 0}, "on_each_pair's_order": {"agree": 1, "disagree": 0}, "mean_difference": 0.115, "mean_absolute_difference_as_percent_of_the_mean_size": 7.3, "mean_absolute_difference_in_changes_between_members_as_percent_of_their_mean_size": 15.3}}}]}